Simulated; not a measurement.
{"material": "I-42m Cu₂ZnGeS₄(001) on Fm-3m YN(100)", "family": "junctions of semiconductors and insulators", "design": {"substrate": "YN", "film": "Cu2ZnGeS4", "fit": 1}, "method": "One abrupt interface between two stoichiometric slabs in vacuum, at 0 K, with the film strained to the substrate. Indices are on the axes of each space group's standard setting. Each crystal was relaxed beforehand in r²SCAN+rVV10 in VASP. The learned potential PET-MAD ranked its faces and endings, and with D3 chose the arrangement, and but for magnetic metals and some other magnets set the film's thinning and inner displacements and each slab's far face, which DFT holds as they are. r²SCAN+rVV10 in our DFT code (PAW, 480 eV, dipole correction) relaxed up to 6 Å on each side of the interface, and the same atoms of each slab alone, for up to three pairs of endings. The values are those of the pair with the highest work of separation less the cost of its two cuts, which is the potential's less what the bare slabs gain in DFT. Band edges are those of the unstrained bulk crystals in HSE06, plus any spin–orbit shift from r²SCAN in VASP, lined up by the atoms' potentials in each slab's middle, and followed to the interface along any field there.", "check_against_measurements": {"summary": "The valence offsets were compared with published measurements on 103 pairs, whatever face was measured, and the conduction offsets on 40, many of them derived from measured gaps. They were 0.91 and 0.93 eV off (root mean square). Half of the valence offsets were within 0.38 eV, but 19 missed by over 1 eV, and the worst by 3.9 eV. Sorted afterwards, those with a face that is said to be made neutral by a partly filled plane, or with a warning of a field, did no better than predicting no change, and those with a gap of over 6 eV were about 1.2 eV off. The work and the dipole are unchecked. About a fifth of the library was added after this comparison: most of its magnets, ordered alloys and semimetals, every crystal of over 24 atoms, and those with Pr, Nd or a noble gas.", "properties": {"valence offset": {"bar": "missed, with a mean error in a change of 0.92 eV, against a bar of 0.35 and 1.76 for predicting no change", "least_change_taken_as_resolved": "0.95 eV"}, "conduction offset": {"bar": "missed, with a mean error in a change of 0.70 eV, against a bar of 0.35 and 1.42 for predicting no change", "least_change_taken_as_resolved": "0.95 eV"}}}, "warnings": ["Nothing tests how far the two crystals would react in time, or whether this interface could be grown. Other faces, endings or oxygen contents can give very different values."], "caution": "Some of these results are doubtful; see the notes after them.", "substrate": {"formula": "YN", "space_group": "Fm-3m", "lattice_lengths_A": [4.887, 4.887, 4.887], "face": "(100)", "cells_in_the_ending": 1, "outer_planes_before_relaxing": "YN, YN at 2.4 Å", "on_the_relaxed_bare_face": "each element's outermost atom lies at a depth of 0.0 Å for Y and 0.0 Å for N", "hse06_gap_eV": 1.06, "r2scan_rvv10_gap_without_spin_orbit_coupling_eV": 0.55, "spin_orbit_coupling_included": true, "bare_ionisation_energy_eV": 3.99, "bare_electron_affinity_eV": 2.92}, "film": {"formula": "Cu2ZnGeS4", "space_group": "I-42m", "lattice_lengths_A": [5.262, 5.262, 10.58], "face": "(001)", "cells_in_the_ending": 1, "outer_planes_before_relaxing": "Cu, S₂ at 1.3 Å, ZnGe at 2.6 Å (the cut goes through a plane of Cu₂, and leaves it partly filled, with Cu)", "on_the_relaxed_bare_face": "each element's outermost atom lies at a depth of 0.0 Å for Cu, 0.2 Å for S, 1.5 Å for Zn and 1.6 Å for Ge", "note": "The lattice lengths are the unstrained crystal's, and the bare levels the strained film's.", "hse06_gap_eV": 1.66, "r2scan_rvv10_gap_without_spin_orbit_coupling_eV": 0.8, "spin_orbit_coupling_included": true, "bare_ionisation_energy_eV": 5.52, "bare_electron_affinity_eV": 3.85}, "fit": "2 cells of Cu₂ZnGeS₄(001) on 5 of YN(100), with [110] along [01-3], in 59.7 Å² and 180 atoms; the film is strained by +3.8% and +3.8% in the plane and −5.0% along its normal", "values": {"valence_offset_eV": -0.35, "conduction_offset_eV": 0.24, "work_of_separation_J_per_m2": 1.06, "shortest_distance_across_A": 1.95, "interface_dipole_eV": 1.18, "alignment": "straddling (type I), with the lower conduction edge in YN and the higher valence edge in YN"}, "standard_errors": {}, "definitions": {"valence_offset_eV": "The film's valence edge less the substrate's.", "conduction_offset_eV": "The film's conduction edge less the substrate's.", "work_of_separation_J_per_m2": "The energy to part the interface into two relaxed slabs, with the film still strained.", "shortest_distance_across_A": "The shortest distance between an atom of the substrate and one of the film.", "interface_dipole_eV": "How far joining raises the film's levels against the substrate's, from where a common vacuum level puts them."}, "search": ["the learned potential PET-MAD, with D3's dispersion, relaxed 32 placings, and has a work of separation of 1.19 J/m² for this one", "YN ends, before relaxing and in one cell of its face, in YN, YN at 2.4 Å", "Cu₂ZnGeS₄ ends, before relaxing and in one cell of its face, in Cu, S₂ at 1.3 Å, ZnGe at 2.6 Å (the cut goes through a plane of Cu₂, and leaves it partly filled, with Cu)"], "other_endings": [], "bonding": "shortest distance across 1.95 Å (Cu–N, the film's atom first); contacts within 1.17 times their covalent radii and 0.7 Å of both atoms' shortest: Cu–N 3.4 per nm² at 1.95 Å, S–Y 6.7 per nm² at 2.98–3.29 Å", "structure": {"cell_A": [[3.455, 6.911, 0.0], [-6.911, 3.455, 0.0], [0.0, 0.0, 61.44]], "symbols": "Y N Y N Y N Y N Y N Y N Y N Y N Y N Y N Y N Y N Y N Y N Y N Y N Y N Y N Y N Y N Y N Y N Y N Y N Y N Y N Y N Y N Y N Y N Y N Y N Y N Y N Y N Y N Y N Y N Y N Y N Y N Y N Y N Y N Y N Y N Y N Y N Y N Y N Cu S S Zn Ge S S Cu Cu S S Zn Ge S S Cu Cu S S Zn Ge S S Cu Cu S S Zn Ge S S Cu Cu S S Zn Ge S S Cu Cu S S Zn Ge S S Cu Cu S S Zn Ge S S Cu Cu S S Zn Ge S S Cu Cu S S Zn Ge S S Cu Cu S S Zn Ge S S Cu", "substrate_atoms": 100, "positions_from_the_learned_potential_A": [[-1.73, 5.18, 6.86], [-0.0, 6.91, 6.89], [-3.45, 3.46, 9.24], [-1.73, 5.18, 9.22], [-1.73, 5.18, 11.69], [-0.0, 3.46, 11.69], [-0.0, 6.91, 14.13], [-1.73, 5.18, 14.13], [-1.73, 5.18, 16.58], [-3.46, 6.91, 16.58], [-3.46, 3.46, 19.02], [-1.73, 5.18, 19.02], [-1.73, 5.18, 21.46], [-0.0, 3.46, 21.46], [-3.46, 3.46, 23.91], [-1.73, 5.18, 23.91], [-1.71, 5.19, 26.4], [-3.46, 6.91, 26.4], [-3.51, 3.4, 28.71], [-1.73, 5.22, 28.78], [-1.73, 8.64, 6.86], [-3.46, 3.45, 6.89], [-3.45, 6.91, 9.24], [-1.73, 8.64, 9.22], [-1.73, 8.64, 11.69], [-0.0, 6.91, 11.69], [-3.46, 3.46, 14.13], [-1.73, 8.64, 14.13], [-1.73, 8.64, 16.58], [-3.46, 10.37, 16.58], [-3.46, 6.91, 19.02], [-1.73, 8.64, 19.02], [-1.73, 8.64, 21.46], [-0.0, 6.91, 21.46], [-3.46, 6.91, 23.91], [-1.73, 8.64, 23.91], [-1.74, 8.61, 26.34], [3.44, 6.9, 26.37], [-3.46, 6.91, 28.86], [-1.69, 8.66, 28.62], [-5.18, 5.18, 6.86], [-3.46, 6.91, 6.89], [-6.91, 3.46, 9.24], [-5.19, 5.18, 9.22], [-5.18, 5.18, 11.69], [-3.46, 3.46, 11.69], [-3.46, 6.91, 14.13], [-5.18, 5.18, 14.13], [-5.18, 5.18, 16.58], [-0.0, 3.46, 16.58], [0.0, 0.0, 19.02], [-5.18, 5.18, 19.02], [-5.18, 5.18, 21.46], [-3.46, 3.46, 21.46], [0.0, 0.0, 23.91], [-5.18, 5.18, 23.91], [-5.17, 5.21, 26.35], [-0.01, 3.48, 26.38], [-6.86, 3.51, 28.71], [-5.22, 5.16, 28.62], [1.73, 5.18, 6.86], [3.45, 6.91, 6.89], [0.0, 3.46, 9.24], [1.72, 5.18, 9.22], [1.73, 5.18, 11.69], [-3.46, 6.91, 11.69], [-3.46, 10.37, 14.13], [1.73, 5.18, 14.13], [1.73, 5.18, 16.58], [-0.0, 6.91, 16.58], [-0.0, 3.46, 19.02], [1.73, 5.18, 19.02], [1.73, 5.18, 21.46], [-3.46, 6.91, 21.46], [-0.0, 3.46, 23.91], [1.73, 5.18, 23.91], [1.72, 5.18, 26.4], [0.0, 6.89, 26.38], [-0.01, 3.39, 28.84], [1.73, 5.15, 28.78], [-1.73, 1.73, 6.86], [-0.0, 3.45, 6.89], [0.0, 6.91, 9.24], [-1.73, 1.73, 9.22], [-1.73, 1.73, 11.69], [3.46, 6.91, 11.69], [-0.0, 3.46, 14.13], [-1.73, 1.73, 14.13], [-1.73, 1.73, 16.58], [-3.46, 3.46, 16.58], [-0.0, 6.91, 19.02], [-1.73, 1.73, 19.02], [-1.73, 1.73, 21.46], [3.46, 6.91, 21.46], [-0.0, 6.91, 23.91], [-1.73, 1.73, 23.91], [-1.72, 1.73, 26.35], [-3.45, 3.47, 26.37], [0.02, 6.97, 28.84], [-1.73, 1.73, 28.63], [2.61, 6.03, 54.58], [-0.01, 1.05, 54.38], [-3.44, 2.39, 54.38], [-5.18, 3.45, 53.09], [-1.72, 1.72, 53.05], [-0.9, 3.4, 51.74], [0.9, 6.96, 51.74], [0.86, 2.59, 50.54], [2.59, 6.04, 50.52], [-3.51, 2.61, 49.3], [0.07, 0.83, 49.3], [-1.72, 1.72, 48.01], [-5.18, 3.45, 48.01], [0.84, 6.84, 46.72], [-0.83, 3.51, 46.72], [2.6, 6.04, 45.49], [0.87, 2.58, 45.5], [-0.06, 0.88, 44.27], [-3.38, 2.55, 44.28], [-5.18, 3.45, 42.98], [-1.72, 1.72, 42.98], [-0.89, 3.38, 41.69], [0.9, 6.97, 41.69], [0.87, 2.58, 40.47], [2.59, 6.04, 40.47], [-3.51, 2.61, 39.25], [0.07, 0.83, 39.25], [-1.72, 1.72, 37.96], [-5.18, 3.45, 37.96], [0.84, 6.84, 36.67], [-0.83, 3.51, 36.67], [2.61, 6.07, 35.44], [0.83, 2.52, 35.46], [-0.05, 0.87, 34.15], [-3.4, 2.58, 34.15], [-5.18, 3.45, 32.79], [-1.73, 1.72, 32.88], [-0.74, 3.38, 31.67], [0.75, 6.98, 31.67], [-2.08, 4.89, 30.66], [-2.57, 4.31, 54.58], [-1.73, 6.23, 54.38], [1.75, 4.12, 54.38], [0.01, 5.18, 53.09], [-3.45, 6.9, 53.05], [-2.63, 8.58, 51.74], [-4.28, 5.23, 51.74], [-0.86, 7.77, 50.54], [-2.59, 4.31, 50.52], [1.67, 4.34, 49.3], [-1.66, 6.01, 49.3], [-3.45, 6.9, 48.01], [0.01, 5.17, 48.01], [-4.35, 5.11, 46.72], [-2.56, 8.69, 46.72], [-2.59, 4.31, 45.49], [-0.86, 7.77, 45.5], [-1.78, 6.07, 44.27], [1.8, 4.28, 44.28], [0.01, 5.17, 42.98], [-3.45, 6.9, 42.98], [-2.62, 8.57, 41.69], [-4.29, 5.24, 41.69], [-0.86, 7.77, 40.47], [-2.59, 4.31, 40.47], [1.67, 4.34, 39.25], [-1.66, 6.01, 39.25], [-3.45, 6.9, 37.96], [0.01, 5.17, 37.96], [-4.35, 5.11, 36.67], [-2.56, 8.69, 36.67], [-2.61, 4.28, 35.44], [-0.82, 7.83, 35.45], [-1.78, 6.09, 34.3], [1.78, 4.26, 34.3], [0.0, 5.18, 33.03], [-3.46, 6.9, 33.02], [-2.77, 8.5, 31.59], [-4.14, 5.3, 31.59], [2.08, 5.47, 30.66]], "relaxed_positions_A": [[-1.73, 5.18, 6.86], [-0.0, 6.91, 6.89], [-3.45, 3.46, 9.24], [-1.73, 5.18, 9.22], [-1.73, 5.18, 11.69], [0.0, 3.46, 11.69], [0.0, 6.91, 14.13], [-1.73, 5.18, 14.13], [-1.73, 5.18, 16.58], [-3.46, 6.91, 16.58], [-3.46, 3.46, 19.02], [-1.73, 5.18, 19.02], [-1.73, 5.18, 21.46], [0.0, 3.46, 21.46], [-3.46, 3.46, 23.91], [-1.73, 5.18, 23.91], [-1.71, 5.19, 26.38], [-3.46, 6.91, 26.38], [-3.51, 3.4, 28.68], [-1.73, 5.22, 28.78], [-1.73, 8.64, 6.86], [-3.46, 3.45, 6.89], [-3.45, 6.91, 9.24], [-1.73, 8.64, 9.22], [-1.73, 8.64, 11.69], [0.0, 6.91, 11.69], [-3.46, 3.46, 14.13], [-1.73, 8.64, 14.13], [-1.73, 8.64, 16.58], [-3.46, 10.37, 16.58], [-3.46, 6.91, 19.02], [-1.73, 8.64, 19.02], [-1.73, 8.64, 21.46], [0.0, 6.91, 21.46], [-3.46, 6.91, 23.91], [-1.73, 8.64, 23.91], [-1.74, 8.61, 26.33], [3.44, 6.9, 26.35], [-3.46, 6.91, 28.83], [-1.69, 8.67, 28.62], [-5.18, 5.18, 6.86], [-3.46, 6.91, 6.89], [-6.91, 3.46, 9.24], [-5.19, 5.18, 9.22], [-5.18, 5.18, 11.69], [-3.46, 3.46, 11.69], [-3.46, 6.91, 14.13], [-5.18, 5.18, 14.13], [-5.18, 5.18, 16.58], [0.0, 3.46, 16.58], [0.0, 0.0, 19.02], [-5.18, 5.18, 19.02], [-5.18, 5.18, 21.46], [-3.46, 3.46, 21.46], [0.0, 0.0, 23.91], [-5.18, 5.18, 23.91], [-5.17, 5.21, 26.33], [-0.0, 3.48, 26.37], [-6.85, 3.51, 28.68], [-5.22, 5.15, 28.62], [1.73, 5.18, 6.86], [3.45, 6.91, 6.89], [0.0, 3.46, 9.24], [1.72, 5.18, 9.22], [1.73, 5.18, 11.69], [-3.46, 6.91, 11.69], [-3.46, 10.37, 14.13], [1.73, 5.18, 14.13], [1.73, 5.18, 16.58], [0.0, 6.91, 16.58], [0.0, 3.46, 19.02], [1.73, 5.18, 19.02], [1.73, 5.18, 21.46], [-3.46, 6.91, 21.46], [0.0, 3.46, 23.91], [1.73, 5.18, 23.91], [1.71, 5.18, 26.38], [0.0, 6.89, 26.37], [-0.02, 3.39, 28.82], [1.73, 5.15, 28.78], [-1.73, 1.73, 6.86], [-0.0, 3.45, 6.89], [0.0, 6.91, 9.24], [-1.73, 1.73, 9.22], [-1.73, 1.73, 11.69], [3.46, 6.91, 11.69], [0.0, 3.46, 14.13], [-1.73, 1.73, 14.13], [-1.73, 1.73, 16.58], [-3.46, 3.46, 16.58], [0.0, 6.91, 19.02], [-1.73, 1.73, 19.02], [-1.73, 1.73, 21.46], [3.46, 6.91, 21.46], [0.0, 6.91, 23.91], [-1.73, 1.73, 23.91], [-1.73, 1.73, 26.34], [-3.44, 3.47, 26.35], [0.02, 6.98, 28.82], [-1.73, 1.73, 28.63], [2.61, 6.04, 54.65], [-0.01, 1.05, 54.44], [-3.44, 2.39, 54.44], [-5.18, 3.45, 53.15], [-1.72, 1.72, 53.12], [-0.9, 3.4, 51.8], [0.9, 6.97, 51.81], [0.86, 2.59, 50.6], [2.59, 6.04, 50.58], [-3.51, 2.61, 49.36], [0.07, 0.83, 49.37], [-1.72, 1.72, 48.07], [-5.18, 3.45, 48.07], [0.84, 6.84, 46.78], [-0.83, 3.51, 46.78], [2.59, 6.04, 45.56], [0.86, 2.59, 45.56], [-0.06, 0.89, 44.34], [-3.39, 2.56, 44.34], [-5.18, 3.45, 43.05], [-1.72, 1.72, 43.05], [-0.89, 3.39, 41.76], [0.89, 6.97, 41.76], [0.87, 2.59, 40.53], [2.59, 6.04, 40.53], [-3.51, 2.61, 39.31], [0.07, 0.83, 39.31], [-1.72, 1.72, 38.02], [-5.18, 3.45, 38.02], [0.84, 6.84, 36.73], [-0.83, 3.51, 36.73], [2.6, 6.05, 35.49], [0.84, 2.52, 35.51], [-0.05, 0.86, 34.21], [-3.4, 2.59, 34.21], [-5.18, 3.45, 32.83], [-1.73, 1.72, 32.93], [-0.76, 3.38, 31.71], [0.76, 6.98, 31.71], [-2.07, 4.89, 30.67], [-2.57, 4.31, 54.65], [-1.74, 6.24, 54.44], [1.75, 4.12, 54.44], [0.0, 5.18, 53.15], [-3.45, 6.91, 53.12], [-2.63, 8.58, 51.8], [-4.28, 5.24, 51.81], [-0.87, 7.77, 50.6], [-2.59, 4.32, 50.58], [1.67, 4.34, 49.36], [-1.66, 6.01, 49.37], [-3.45, 6.9, 48.07], [0.0, 5.18, 48.07], [-4.35, 5.12, 46.78], [-2.56, 8.7, 46.78], [-2.59, 4.32, 45.56], [-0.86, 7.77, 45.56], [-1.79, 6.07, 44.34], [1.8, 4.28, 44.34], [0.0, 5.18, 43.05], [-3.45, 6.9, 43.05], [-2.62, 8.57, 41.76], [-4.29, 5.24, 41.76], [-0.86, 7.77, 40.53], [-2.59, 4.31, 40.53], [1.67, 4.34, 39.31], [-1.66, 6.01, 39.31], [-3.45, 6.9, 38.02], [0.0, 5.18, 38.02], [-4.35, 5.12, 36.73], [-2.56, 8.7, 36.73], [-2.6, 4.3, 35.49], [-0.83, 7.83, 35.51], [-1.78, 6.1, 34.35], [1.78, 4.25, 34.35], [0.0, 5.18, 33.07], [-3.45, 6.91, 33.05], [-2.76, 8.5, 31.62], [-4.15, 5.31, 31.62], [2.08, 5.47, 30.67]], "largest_force_eV_per_A": 0.053}, "notes_on_the_results": {"known_limit": "Our DFT code often warns that a k-mesh, which is shifted off Γ, lacks the crystal's symmetry. For 107 bulk crystals with that warning, the HSE06 gaps were within 0.1 eV of VASP's. Its effect on the slabs is untested. ", "warnings": ["Cu₂ZnGeS₄'s bare levels, and so the dipole, are those of its partly filled plane, and may be far from a real surface's. So may the line-up, where the crystals hardly bond."]}, "run_times": ["structure search with the learned potential PET-MAD and D3 (180 atoms): 181 s on 16 vCPUs (Intel Xeon).", "r²SCAN+rVV10 potentials and edges of a bulk crystal in our DFT code, 2 runs (2 to 8 atoms): 4 to 7 s each on 16 vCPUs (AMD EPYC).", "HSE06 band edges of a bulk crystal in our DFT code, 2 runs (2 to 8 atoms): 5 to 18 s each on 16 vCPUs (AMD EPYC).", "r²SCAN+rVV10 relaxation of a slab in our DFT code, 3 runs (80 to 180 atoms): 47 to 415 s each on 16 vCPUs (AMD EPYC, Intel Xeon).", "r²SCAN+rVV10 single point of a slab in our DFT code (180 atoms): 293 s on 60 vCPUs (Intel Xeon).", "r²SCAN+rVV10 single point of a slab in our DFT code, 2 runs (80 to 100 atoms): 72 to 81 s each on 16 vCPUs (AMD EPYC)."]}